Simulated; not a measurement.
{"formula": "Ba7Ag(BO3)6", "space_group": "P-1", "property": "a calculation that gave no result", "of": {"calculation": "a fit to the energies of spin orders", "settings": {"transition": "Curie"}}, "method": {"name": "a fit to the energies of spin orders, for the crystal as relaxed in r²SCAN", "program": "The DFT code for the ground state"}, "notes": ["The remaining notes are on the crystal's structure and ground state.", "r²SCAN can choose the wrong magnetic order, or give one to a crystal that really has none."], "caution": "The crystal's structure or ground state is in some doubt; see the notes after the results.", "structure": {"cell": {"a": 8.102, "b": 8.13, "c": 8.47, "alpha": 106.38, "beta": 105.25, "gamma": 105.46}, "sites": [["Ag", "1a", 0, 0, 0], ["Ba", "1h", 0.5, 0.5, 0.5], ["Ba", "2i", 0.1569, 0.7754, 0.6682], ["Ba", "2i", 0.2338, 0.3409, 0.8431], ["Ba", "2i", 0.3282, 0.8418, 0.2296], ["B", "2i", 0.1198, 0.4371, 0.1904], ["B", "2i", 0.1933, 0.1127, 0.4607], ["B", "2i", 0.4373, 0.1906, 0.1085], ["O", "2i", 0.0147, 0.7389, 0.9265], ["O", "2i", 0.0562, 0.5484, 0.2925], ["O", "2i", 0.0694, 0.9767, 0.3009], ["O", "2i", 0.1942, 0.2885, 0.5082], ["O", "2i", 0.258, 0.0793, 0.9816], ["O", "2i", 0.2933, 0.4922, 0.19], ["O", "2i", 0.3107, 0.0626, 0.5702], ["O", "2i", 0.4476, 0.7167, 0.9565], ["O", "2i", 0.4905, 0.1916, 0.275]], "relaxed_in": "r²SCAN", "starting_structure": "a guess, made by putting other elements into another crystal's structure, and relaxing or resizing it with learned potentials"}, "ground_state": {"method": "r²SCAN", "program": "dft", "energy_above_hull_meV_per_atom": 13, "magnetic_order": "ferromagnetic", "kind_of_order_is_decided_in_this_method": false}, "notes_on_the_results": {"notes": ["The calculation in r²SCAN gave no ordering temperature. The couplings were to be fitted to the energies of collinear orders. 14 runs were made, in cells of up to 64 atoms, of which 10 are left out, for moments that changed their sizes or directions. The k-meshes have 24 to 48 points. That leaves too few to fix the couplings, so there are no values. Spins that turn over or change size with their order don't follow a Heisenberg model.", "The remaining notes are on the crystal's structure and ground state.", "The crystal's relaxation began in space group R-3 with 32 atoms in the primitive cell, and didn't keep that symmetry.", "The magnetic order is undecided, since the lowest states are too close to rank with confidence.", "In r²SCAN, a gap as narrow as this crystal's is often half the real one, or less."]}, "run_times": {"this_calculation": ["r²SCAN single point, 14 runs (spin-polarised): from 25 s (32 atoms, 48 k-points) to 65 s (64 atoms, 3×3×3 k-mesh) on 16 vCPUs (AMD EPYC), summing to 9.5 min."]}}